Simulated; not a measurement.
{"series": "Adsorption of SiMe4 on bixbyite Y₂O₃(111)", "what_changes": "how the surface is ended", "about": "These values are gathered from the members' own records, and the series may have further members that aren't given here. A pair of members is compared in the methods that have both. The methods disagree on it if two put it in opposite orders, each by more than any stated margin, and it's otherwise too close to tell if one is within that margin. Signs are counted likewise. A percentage is null where the mean size is within the margin. Agreement between methods doesn't show that they're right.", "quantities": [{"quantity": "adsorption energy, in eV", "methods_and_checks": ["Plane-wave PAW DFT, with one adsorbate in a periodic slab's cell. A learned potential proposed the poses, r²SCAN+rVV10 relaxed the best, and the other functionals took its lowest structure, which they relaxed again on metals and left as it was elsewhere, so another form may be lower in them. Each value is for the lowest structure found in which the adsorbate stays whole, counted from the clean slab and the free adsorbate, and is negative for binding. A member that reacted in every start, or in effect in its lowest structure, is missing. Reactions weren't searched for and no barrier was calculated, so a member with no remark on a lower product may be only metastable too. Members can also differ in their cell, as each one's coverage shows, and unlike surfaces in their slab's thickness and in how fully they're ended."], "members": [{"member": "bare bixbyite Y₂O₃(111)", "note": "0.5 per nm²; C bonded to the surface's Y at 3.02 Å; its class is unchecked against measurements", "r²SCAN+rVV10": -0.8, "rev-vdW-DF2": -0.64, "RPBE-D3": -0.76, "HSE06-D3": -0.98, "ωB97M-V": -0.84}, {"member": "fluorinated bixbyite Y₂O₃(111), with 3.1 bridging F per nm²", "note": "0.5 per nm²; C bonded to the surface's Y at 3.05 Å; its class is unchecked against measurements", "r²SCAN+rVV10": -0.69, "rev-vdW-DF2": -0.57, "RPBE-D3": -0.66, "HSE06-D3": -0.91, "ωB97M-V": -0.71}, {"member": "hydroxylated bixbyite Y₂O₃(111), with 3.1 bridging OH per nm²", "note": "0.5 per nm²; H partly bonded to the surface's Y at 2.67 Å; its class is unchecked against measurements", "r²SCAN+rVV10": -0.58, "rev-vdW-DF2": -0.47, "RPBE-D3": -0.63, "HSE06-D3": -0.75, "ωB97M-V": -0.61}], "agreement": {"margin": 0.05, "all methods": {"on_each_member's_sign": {"agree": 3, "disagree": 0}, "on_each_pair's_order": {"agree": 2, "disagree": 0, "too_close_to_tell": 1}}, "rev-vdW-DF2 against r²SCAN+rVV10": {"on_each_member's_sign": {"agree": 3, "disagree": 0}, "on_each_pair's_order": {"agree": 3, "disagree": 0}, "mean_difference": 0.13, "mean_absolute_difference_as_percent_of_the_mean_size": 18.8, "mean_absolute_difference_in_changes_between_members_as_percent_of_their_mean_size": 22.7}, "RPBE-D3 against r²SCAN+rVV10": {"on_each_member's_sign": {"agree": 3, "disagree": 0}, "on_each_pair's_order": {"agree": 2, "disagree": 0, "too_close_to_tell": 1}, "mean_difference": 0.00667, "mean_absolute_difference_as_percent_of_the_mean_size": 5.8, "mean_absolute_difference_in_changes_between_members_as_percent_of_their_mean_size": 40.9}, "HSE06-D3 against r²SCAN+rVV10": {"on_each_member's_sign": {"agree": 3, "disagree": 0}, "on_each_pair's_order": {"agree": 3, "disagree": 0}, "mean_difference": -0.19, "mean_absolute_difference_as_percent_of_the_mean_size": 27.5, "mean_absolute_difference_in_changes_between_members_as_percent_of_their_mean_size": 22.7}, "ωB97M-V against r²SCAN+rVV10": {"on_each_member's_sign": {"agree": 3, "disagree": 0}, "on_each_pair's_order": {"agree": 3, "disagree": 0}, "mean_difference": -0.03, "mean_absolute_difference_as_percent_of_the_mean_size": 4.3, "mean_absolute_difference_in_changes_between_members_as_percent_of_their_mean_size": 9.1}}}]}